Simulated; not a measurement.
{"formula": "LaAgAl2Si", "space_group": "I4mm", "property": "plasma frequency and Fermi velocity", "method": {"name": "r²SCAN", "program": "The DFT code and BoltzTraP2 26.3.1", "known_error": "In our tests on 28 metals, its plasma frequencies missed the measured ones by 13% in the median and were mostly too high, most of all in the magnets Fe and FeSn, at 1.7 and 2.6 times the measured."}, "notes": ["BoltzTraP2 interpolated the bands from 1224 irreducible k-points. The sums over the Fermi surface are at 300 K, without spin–orbit coupling. The plasma frequency is Drude's, unscreened. All electrons are taken to have one mean free path λ, which isn't calculated. Correlations that make electrons heavier are left out."], "values": {"plasma_frequency_eV": 3.26, "rms_fermi_velocity_1e5_m_per_s": 4.96, "resistivity_times_mean_free_path_1e-16_ohm_m2": 25.1, "lowest_plasma_frequency_eV": 2.31, "highest_plasma_frequency_eV": 3.65, "resistivity_times_mean_free_path_along_best_axis_1e-16_ohm_m2": 21.2, "resistivity_times_mean_free_path_along_worst_axis_1e-16_ohm_m2": 39.8}, "structure": {"cell": {"a": 4.299, "c": 10.912}, "sites": [["La", "2a", 0, 0, 0], ["Ag", "2a", 0, 0, 0.3686], ["Al", "4b", 0, 0.5, 0.2383], ["Si", "2a", 0, 0, 0.5986]], "relaxed_in": "r²SCAN", "starting_structure": "a guess, made by putting other elements into another crystal's structure, and relaxing or resizing it with learned potentials"}, "ground_state": {"method": "r²SCAN", "program": "dft", "energy_above_hull_meV_per_atom": 0, "magnetic_order": "none"}, "notes_on_the_results": {"notes": ["The plasma frequency is 3.65 eV in the ab plane and 2.31 along c, with a root mean square of 3.26. On their own k-mesh, these sums have 0.33 states per eV and atom at the Fermi level.", "The resistivity times λ is 21.2 × 10⁻¹⁶ Ω m² in the ab plane and 39.8 along c, with a harmonic mean of 25.1."]}, "run_times": {"this_property": ["r²SCAN single point with band energies, 5 runs (5 atoms, 512 k-points): from 12 s (bands at 89 k-points) to 29 s (bands at 320 k-points) on 4 vCPUs (AMD EPYC), summing to 99 s.", "r²SCAN single point with band energies, 2 runs (5 atoms, 512 k-points): 11 s (bands at 444 k-points) and 22 s (bands at 1,224 k-points) on 16 vCPUs (AMD EPYC).", "BoltzTraP2, band interpolation and Boltzmann transport, 4 runs (5 atoms, 3 bands): from 7 s (89 irreducible k-points) to 21 s (1,224 irreducible k-points) on 4 vCPUs (Intel Xeon), summing to 45 s.", "Together these used 18 vCPU-minutes."]}}